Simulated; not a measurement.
{"formula": "Nb2CoSi2", "space_group": "Immm", "property": "surface energy and work function", "of": {"face": "(0 1 1)", "termination": "Nb, with Si at 0.15 Å beneath it as cut"}, "method": {"name": "r²SCAN on a slab", "program": "dft"}, "notes": ["The slab is bare and stoichiometric. A learned potential (PET-OMat) chose its cut and starting positions, from which r²SCAN relaxed it."], "caution": "Some of these results are doubtful; see the notes after them.", "structure": {"cell": {"a": 3.596, "b": 5.021, "c": 7.777}, "sites": [["Nb", "4i", 0, 0, 0.2983], ["Co", "2b", 0, 0.5, 0.5], ["Si", "4g", 0, 0.2631, 0]], "relaxed_in": "r²SCAN", "starting_structure": "a guess, made by putting other elements into another crystal's structure, and relaxing or resizing it with learned potentials", "slab": {"atoms": 15, "thickness_A": 12.7, "surface_cell": {"a": 3.6, "b": 4.97, "gamma": 68.8}}}, "values": {"surface_energy_J_per_m2": null, "work_function_eV": null}, "ground_state": {"method": "r²SCAN", "program": "dft", "energy_above_hull_meV_per_atom": 0, "magnetic_order": "ferromagnetic", "kind_of_order_is_decided_in_this_method": false}, "notes_on_the_results": {"notes": ["Those differ slightly, which adds to the error of any difference between the runs, and can by itself fail a check.", "The slab, or the cell that it's set against, may not have kept the crystal's state of spins and orbitals. So its figures are unreliable, and none is given as a value.", "The cut breaks 24.0 Nb–Si (2.67 Å), 18.0 Nb–Nb (3.14 to 3.18 Å), 12.0 Nb–Co (2.96 Å) and 6.0 Si–Si (2.38 Å) bonds per nm², for the two new faces together.", "The remaining notes are on the crystal's structure and ground state.", "The magnetic order is undecided, since the lowest states are too close to rank with confidence. DFT often gives a metal weak moments that the real one lacks, so this one's may not be real."], "on_the_method": {"known_error": "None applies, since it gives no value."}}, "run_times": {"this_property": ["The learned potential PET-OMat, first guess at the structure, which DFT may not use (5 atoms): 20 s on 4 vCPUs (AMD EPYC).", "The learned potential PET-OMat, screening and relaxations of candidate slabs, 3 runs (at most 96 atoms): from 22 s (1 face) to 2.2 min (12 faces) on 16 vCPUs, summing to 3.1 min.", "r²SCAN relaxation in a fixed cell, 2 runs (spin-polarised, cell with vacuum, 5 steps): 32 s (15 atoms, 88 k-points) and 72 s (25 atoms, 48 k-points) on 16 vCPUs (AMD EPYC).", "r²SCAN single point, 6 runs (spin-polarised): from 20 s (5 atoms, 16×16×16 k-mesh) to 3.9 min (25 atoms, 99 k-points, cell with vacuum) on 16 vCPUs, summing to 6.8 min.", "r²SCAN relaxation in a fixed cell, with its SCF unconverged (15 atoms, 121 k-points, spin-polarised, cell with vacuum, 2 steps): 8.4 min on 16 vCPUs (Intel Xeon).", "r²SCAN relaxation in a fixed cell (15 atoms, 121 k-points, spin-polarised, cell with vacuum, 6 steps): 11 min on 32 vCPUs (Intel Xeon).", "Together these used 11 vCPU-hours.", "These runs were for 3 cuts of its faces together."]}}